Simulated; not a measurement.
{"series": "Thermal ALD from Ir(MeCp)(chd) and O3", "what_changes": "the film or its face", "about": "These values are gathered from the members' own records, and the series may have further members that aren't given here. A pair of members is compared in the methods that have both. The methods disagree on it if two put it in opposite orders, each by more than any stated margin, and it's otherwise too close to tell if one is within that margin. Signs are counted likewise. A percentage is null where the mean size is within the margin. Agreement between methods doesn't show that they're right.", "quantities": [{"quantity": "the lowest temperature at which the film grows, limited or not, in K", "methods_and_checks": ["Our own mean-field simulations of thermal ALD on one face of the film, every 25 °C from 50 to 650 °C, with rate constants from plane-wave DFT: rev-vdW-DF2's structures and vibrations, and each functional's single points. Doses are 10 Pa of the precursor for 2 s and 100 Pa of each co-reactant for 10 s. optB88-vdW is close kin to rev-vdW-DF2, and RPBE has no dispersion, which can give a molecule a false barrier to landing. The model has only the film's own surface and buries free carbon only where a quantity says so, so it can miss the decomposition that ends a real window. It assumes that by-products never return, so that an uphill cycle can run, that a dose of Si or B limits itself, and that just one layer of a compound film can react in a cycle, and mixes freely. It also assumes that H and a co-reactant's own species don't crowd the precursor's, though in DFT's layers they do. Many windows rest on that, so a note gives rev-vdW-DF2's value with shared crowding where it differs. Each cycle has its own list of steps, whose choice can change a carbon-bearing precursor's growth hundreds of times, and decide whether there is any. A full layer can jam, since a step's products need their whole size in it, which can give a false lack of growth. Growth can be very sensitive to those sizes: making one residue 7% smaller cut one cycle's a hundredfold, and giving fragments that differ only in H their own sizes, in place of one, moved some onsets by over 200 K, in several functionals alike. Growth counts as the film's where it's near its composition, the precursor doesn't go on depositing with its residues, and no one foreign solid stays favoured, with over one atom a nm² of its foreign elements on the face, through all the doses (in unlimited growth, the precursor's) of the last cycle, or of most of the last ones where they swing. One usually is after some dose, so a real film may be impure. Growth doesn't count as self-limited where a longer dose of the precursor, or of a co-reactant with Al or Zn, was found to raise the deposit steeply, to several layers. All four functionals put every checked deposition from a halide, a carbonyl or RuO4 too far uphill, by about half of its enthalpy's mean size, so a lack of growth, or etching, may be false even where they agree. This model missed our pass mark against published processes (70% of each outcome right, and temperatures within 50 K, better than guessing their median and 75% in order). So did an earlier version, whose cases guided its changes. It ran at its own doses, on flat faces, and is fitted to no case, but wasn't built blind to any. Growth counted, self-limited or not, at any temperature that the paper tried, unless one foreign solid stayed favoured. The figures are rev-vdW-DF2's. Its new cases are too few for a pass. Of 6 processes that grew the metal, it grew it in 3, but all of those are just old cases with one more dose. In 6 that grew an oxide or a nitride, it grew no metal, but nothing else either. For 7 precursors, its temperatures of decomposition were a mean 219 K from the published ones (42% of the absolute temperature; +162 K with its sign), or 120 K (23%; +40 K) if their carbon can become graphite, against 85 K for guessing their median. Many of the published ones are only upper bounds, and one is disputed. On the old cases, which are no test of the changes, it grew the metal in 19 of the 24 that did (RPBE in 4, and rev-vdW-DF2 in 2 if every adsorbate crowds every other), and wrongly in 3 of the 11 that didn't. It was off by 78 K (16%; +58 K) in 18 lowest reported temperatures of growth, against 47 K for guessing, and by 267 K (50%; +255 K) in 8 of decomposition, or 126 K (24%; +37 K) with graphite, against 86 K. Temperatures outside 50 to 650 °C count as those ends, and without graphite 9 of the 15 precursors didn't decompose below 650 °C. Most of the processes that grew the metal burn the ligands of Ru, Rh or Ir, and none confirms the model's growth from a chloride, or of a silicide or an aluminide. The model also missed our pass mark on published processes for Co, Cu, Ni, Pt, W and four nitrides, with no silicide or aluminide among them. They were listed beforehand, but the model was then changed after runs on closely related cycles, and a few weren't calculated. In rev-vdW-DF2 it grew the metal in 13 of 15 that did (7 if every adsorbate crowds every other, and 4 in RPBE), though two of those were only a Cu precursor's own decomposition. The count stayed at 13 until more of nitrogen's steps were added, which made it 14, but that came after these results had been seen, so the gain is no test. It grew the metal in just 2 of 12 more that had been set aside as poorer tests. It grew a conducting nitride in 2 of 10 that did, and only from 450 °C. Of 28 that gave an oxide, another nitride or nothing, it wrongly grew the conductor in 11 (4 with that crowding), and nothing in 14. With O₂ or O₃ as the only co-reactant, all 12 processes of Co, Cu, Ni and W really gave oxides, but it gave the metal in 7. It was off by a mean 122 K (23% of the absolute temperature; +89 K with its sign) in 11 lowest reported temperatures of growth, most of all on the nitrides, against 79 K for guessing their median. In 11 temperatures of decomposition, many only bounds and none on Cu or Ni, it was off by 264 K (51%; +264 K), or 135 K (26%; +84 K) with graphite, against 66 K. Those figures count as 650 °C the 2 that didn't grow below that, and the 7 that didn't decompose (1 with graphite)."], "members": [{"member": "Ir(100)", "note": "None up to 923 K in RPBE. With shared crowding, none. The cycles already deposit from 423 K in optB88-vdW (solid IrO2), and only the favouring of that solid keeps this from counting. How much of it would form wasn't calculated. At 300 °C rev-vdW-DF2 favours solid C after Ir(MeCp)(chd), by 0.81 eV an atom; and IrO2 after O3, by 0.43 eV an atom. The model keeps such atoms on top, for another dose to remove, so a real film may be less pure, or that solid. Its outcome depends on steps whose tops weren't found. As the precursor lands, a ligand already lets go of much of its hold on the metal, so its binding includes that, and its first barriers aren't those of the whole molecule. Whether a search finds such a form is partly chance, and can make similar precursors' binding differ by over 2 eV. The precursor's carbon has no sink in the model's main runs, so any that stays shuts the face, and limits the growth by assumption. A lack of deposition by the precursor alone, or a window's upper end, is therefore no sign that it's stable. In the other limit, if its carbon can also become graphite with no barrier, which may be too easy, the precursor alone first goes on depositing at 325 °C in rev-vdW-DF2. Only bare C atoms and chains become graphite, so any other fragments can jam the face, and delay that by over 100 K. IrO2 or IrO3 leaves as fast as its vapour pressure in the model allows at 325 to 650 °C in rev-vdW-DF2; 500 to 650 °C in r²SCAN+rVV10; 350 to 650 °C in optB88-vdW. That rate is an upper bound, and the pressure can be several powers of ten off, so any etching, onset or end of growth there is unsure. At 175 °C in rev-vdW-DF2 the cycles don't settle, but swing, and their mean is given. Such swings need the model's uniform layer, and may not be real. Up to 400 °C the film is etched as IrO3 in only some functionals (400 °C in rev-vdW-DF2; 50 to 400 °C in RPBE), so that may be their error. At 50 °C that gas's vapour pressure is about 1e-21 Pa in rev-vdW-DF2, 1e-30 Pa in r²SCAN+rVV10, 1e-22 Pa in optB88-vdW and 1e2 Pa in RPBE."}, {"member": "Ir(111)", "note": "None up to 923 K in RPBE. With shared crowding, none. At 275 °C rev-vdW-DF2 favours solid C after Ir(MeCp)(chd), by 0.66 eV an atom; and IrO2 after O3, by 1.02 eV an atom. The model keeps such atoms on top, for another dose to remove, so a real film may be less pure, or that solid. The precursor's carbon has no sink in the model's main runs, so any that stays shuts the face, and limits the growth by assumption. A lack of deposition by the precursor alone, or a window's upper end, is therefore no sign that it's stable. In the other limit, if its carbon can also become graphite with no barrier, which may be too easy, the precursor alone first goes on depositing at 425 °C in rev-vdW-DF2. Only bare C atoms and chains become graphite, so any other fragments can jam the face, and delay that by over 100 K. IrO2 or IrO3 leaves as fast as its vapour pressure in the model allows at 325 to 350 and 425 to 650 °C in rev-vdW-DF2; 500 to 650 °C in r²SCAN+rVV10; 325 to 650 °C in optB88-vdW. That rate is an upper bound, and the pressure can be several powers of ten off, so any etching, onset or end of growth there is unsure. Up to 400 °C the film is etched as IrO3 in only some functionals (50 to 400 °C in RPBE), so that may be their error. At 50 °C that gas's vapour pressure is about 1e-21 Pa in rev-vdW-DF2, 1e-30 Pa in r²SCAN+rVV10, 1e-22 Pa in optB88-vdW and 1e2 Pa in RPBE. Near or below the simulated amounts of O*, DFT's layers rebuild the face or react, so their saturation is unsure, and a real face may go on reacting.", "r²SCAN+rVV10": 473.0, "optB88-vdW": 498.0}, {"member": "Ir(211)", "note": "None up to 923 K in optB88-vdW and RPBE. With shared crowding, none. How much of it would form wasn't calculated. At 350 °C rev-vdW-DF2 favours solid C after Ir(MeCp)(chd), by 0.75 eV an atom; and IrO2 after O3, by 0.96 eV an atom. The model keeps such atoms on top, for another dose to remove, so a real film may be less pure, or that solid. In the model all sites are alike, and each fragment and top has the best place that was found, so on this face every site can act as the step's edge, and the terraces have no paths of their own. As the precursor lands, a ligand already lets go of much of its hold on the metal, so its binding includes that, and its first barriers aren't those of the whole molecule. Whether a search finds such a form is partly chance, and can make similar precursors' binding differ by over 2 eV. The precursor's carbon has no sink in the model's main runs, so any that stays shuts the face, and limits the growth by assumption. A lack of deposition by the precursor alone, or a window's upper end, is therefore no sign that it's stable. In the other limit, if its carbon can also become graphite with no barrier, which may be too easy, the precursor alone first goes on depositing at 75 °C in rev-vdW-DF2. Only bare C atoms and chains become graphite, so any other fragments can jam the face, and delay that by over 100 K. IrO2 or IrO3 leaves as fast as its vapour pressure in the model allows at 325 and 400 to 650 °C in rev-vdW-DF2; 500 to 650 °C in r²SCAN+rVV10; 325 to 650 °C in optB88-vdW; 75 °C in RPBE. That rate is an upper bound, and the pressure can be several powers of ten off, so any etching, onset or end of growth there is unsure. Growth counts as self-limited at 325 °C in rev-vdW-DF2; 525 to 600 °C in r²SCAN+rVV10, though it's unlimited at a lower temperature. Only thresholds tell the two apart, so it may still rise in step with the dose. At 375 °C in r²SCAN+rVV10, where no growth is given, Ir starts to deposit within 200 more cycles, though perhaps not as the pure film. A functional was run so long at one temperature at most, so growth may start late at others too. At 275 °C in optB88-vdW the cycles don't settle, but swing, and their mean is given. Such swings need the model's uniform layer, and may not be real. Up to 400 °C the film is etched as IrO3 in only some functionals (50 to 400 °C in RPBE), so that may be their error. At 50 °C that gas's vapour pressure is about 1e-21 Pa in rev-vdW-DF2, 1e-30 Pa in r²SCAN+rVV10, 1e-22 Pa in optB88-vdW and 1e2 Pa in RPBE. In rev-vdW-DF2 at 50 to 75 and 150 to 475 °C the cycles leave over 1.5 units of adsorbed oxide on each nm². It's crowded by its footprint, a rough rule on which the growth can depend strongly. Near or below the simulated amounts of O*, DFT's layers rebuild the face or react, so their saturation is unsure, and a real face may go on reacting."}]}, {"quantity": "the lowest temperature at which the precursor by itself goes on depositing its metal, or a carbide, nitride, oxide or phosphide of it, in K", "methods_and_checks": ["Our own mean-field simulations of thermal ALD on one face of the film, every 25 °C from 50 to 650 °C, with rate constants from plane-wave DFT: rev-vdW-DF2's structures and vibrations, and each functional's single points. Doses are 10 Pa of the precursor for 2 s and 100 Pa of each co-reactant for 10 s. optB88-vdW is close kin to rev-vdW-DF2, and RPBE has no dispersion, which can give a molecule a false barrier to landing. The model has only the film's own surface and buries free carbon only where a quantity says so, so it can miss the decomposition that ends a real window. It assumes that by-products never return, so that an uphill cycle can run, that a dose of Si or B limits itself, and that just one layer of a compound film can react in a cycle, and mixes freely. It also assumes that H and a co-reactant's own species don't crowd the precursor's, though in DFT's layers they do. Many windows rest on that, so a note gives rev-vdW-DF2's value with shared crowding where it differs. Each cycle has its own list of steps, whose choice can change a carbon-bearing precursor's growth hundreds of times, and decide whether there is any. A full layer can jam, since a step's products need their whole size in it, which can give a false lack of growth. Growth can be very sensitive to those sizes: making one residue 7% smaller cut one cycle's a hundredfold, and giving fragments that differ only in H their own sizes, in place of one, moved some onsets by over 200 K, in several functionals alike. Growth counts as the film's where it's near its composition, the precursor doesn't go on depositing with its residues, and no one foreign solid stays favoured, with over one atom a nm² of its foreign elements on the face, through all the doses (in unlimited growth, the precursor's) of the last cycle, or of most of the last ones where they swing. One usually is after some dose, so a real film may be impure. Growth doesn't count as self-limited where a longer dose of the precursor, or of a co-reactant with Al or Zn, was found to raise the deposit steeply, to several layers. All four functionals put every checked deposition from a halide, a carbonyl or RuO4 too far uphill, by about half of its enthalpy's mean size, so a lack of growth, or etching, may be false even where they agree. This model missed our pass mark against published processes (70% of each outcome right, and temperatures within 50 K, better than guessing their median and 75% in order). So did an earlier version, whose cases guided its changes. It ran at its own doses, on flat faces, and is fitted to no case, but wasn't built blind to any. Growth counted, self-limited or not, at any temperature that the paper tried, unless one foreign solid stayed favoured. The figures are rev-vdW-DF2's. Its new cases are too few for a pass. Of 6 processes that grew the metal, it grew it in 3, but all of those are just old cases with one more dose. In 6 that grew an oxide or a nitride, it grew no metal, but nothing else either. For 7 precursors, its temperatures of decomposition were a mean 219 K from the published ones (42% of the absolute temperature; +162 K with its sign), or 120 K (23%; +40 K) if their carbon can become graphite, against 85 K for guessing their median. Many of the published ones are only upper bounds, and one is disputed. On the old cases, which are no test of the changes, it grew the metal in 19 of the 24 that did (RPBE in 4, and rev-vdW-DF2 in 2 if every adsorbate crowds every other), and wrongly in 3 of the 11 that didn't. It was off by 78 K (16%; +58 K) in 18 lowest reported temperatures of growth, against 47 K for guessing, and by 267 K (50%; +255 K) in 8 of decomposition, or 126 K (24%; +37 K) with graphite, against 86 K. Temperatures outside 50 to 650 °C count as those ends, and without graphite 9 of the 15 precursors didn't decompose below 650 °C. Most of the processes that grew the metal burn the ligands of Ru, Rh or Ir, and none confirms the model's growth from a chloride, or of a silicide or an aluminide. The model also missed our pass mark on published processes for Co, Cu, Ni, Pt, W and four nitrides, with no silicide or aluminide among them. They were listed beforehand, but the model was then changed after runs on closely related cycles, and a few weren't calculated. In rev-vdW-DF2 it grew the metal in 13 of 15 that did (7 if every adsorbate crowds every other, and 4 in RPBE), though two of those were only a Cu precursor's own decomposition. The count stayed at 13 until more of nitrogen's steps were added, which made it 14, but that came after these results had been seen, so the gain is no test. It grew the metal in just 2 of 12 more that had been set aside as poorer tests. It grew a conducting nitride in 2 of 10 that did, and only from 450 °C. Of 28 that gave an oxide, another nitride or nothing, it wrongly grew the conductor in 11 (4 with that crowding), and nothing in 14. With O₂ or O₃ as the only co-reactant, all 12 processes of Co, Cu, Ni and W really gave oxides, but it gave the metal in 7. It was off by a mean 122 K (23% of the absolute temperature; +89 K with its sign) in 11 lowest reported temperatures of growth, most of all on the nitrides, against 79 K for guessing their median. In 11 temperatures of decomposition, many only bounds and none on Cu or Ni, it was off by 264 K (51%; +264 K), or 135 K (26%; +84 K) with graphite, against 66 K. Those figures count as 650 °C the 2 that didn't grow below that, and the 7 that didn't decompose (1 with graphite)."], "members": [{"member": "Ir(100)", "note": "No temperature can be given in rev-vdW-DF2, r²SCAN+rVV10 and RPBE. With shared crowding, 898 K. Its outcome depends on steps whose tops weren't found. As the precursor lands, a ligand already lets go of much of its hold on the metal, so its binding includes that, and its first barriers aren't those of the whole molecule. Whether a search finds such a form is partly chance, and can make similar precursors' binding differ by over 2 eV. The precursor's carbon has no sink in the model's main runs, so any that stays shuts the face, and limits the growth by assumption. A lack of deposition by the precursor alone, or a window's upper end, is therefore no sign that it's stable. In the other limit, if its carbon can also become graphite with no barrier, which may be too easy, the precursor alone first goes on depositing at 325 °C in rev-vdW-DF2. Only bare C atoms and chains become graphite, so any other fragments can jam the face, and delay that by over 100 K.", "optB88-vdW": 798.0}, {"member": "Ir(111)", "note": "No temperature can be given in rev-vdW-DF2, r²SCAN+rVV10, optB88-vdW and RPBE. The precursor's carbon has no sink in the model's main runs, so any that stays shuts the face, and limits the growth by assumption. A lack of deposition by the precursor alone, or a window's upper end, is therefore no sign that it's stable. In the other limit, if its carbon can also become graphite with no barrier, which may be too easy, the precursor alone first goes on depositing at 425 °C in rev-vdW-DF2. Only bare C atoms and chains become graphite, so any other fragments can jam the face, and delay that by over 100 K."}, {"member": "Ir(211)", "note": "No temperature can be given in RPBE. In the model all sites are alike, and each fragment and top has the best place that was found, so on this face every site can act as the step's edge, and the terraces have no paths of their own. As the precursor lands, a ligand already lets go of much of its hold on the metal, so its binding includes that, and its first barriers aren't those of the whole molecule. Whether a search finds such a form is partly chance, and can make similar precursors' binding differ by over 2 eV. The precursor's carbon has no sink in the model's main runs, so any that stays shuts the face, and limits the growth by assumption. A lack of deposition by the precursor alone, or a window's upper end, is therefore no sign that it's stable. In the other limit, if its carbon can also become graphite with no barrier, which may be too easy, the precursor alone first goes on depositing at 75 °C in rev-vdW-DF2. Only bare C atoms and chains become graphite, so any other fragments can jam the face, and delay that by over 100 K.", "rev-vdW-DF2": 348.0, "r²SCAN+rVV10": 373.0, "optB88-vdW": 348.0}]}, {"quantity": "the lowest temperature at which one dose of the precursor by itself leaves a C atom a nm² in broken ligands, in K", "methods_and_checks": ["Our own mean-field simulations of thermal ALD on one face of the film, every 25 °C from 50 to 650 °C, with rate constants from plane-wave DFT: rev-vdW-DF2's structures and vibrations, and each functional's single points. Doses are 10 Pa of the precursor for 2 s and 100 Pa of each co-reactant for 10 s. optB88-vdW is close kin to rev-vdW-DF2, and RPBE has no dispersion, which can give a molecule a false barrier to landing. The model has only the film's own surface and buries free carbon only where a quantity says so, so it can miss the decomposition that ends a real window. It assumes that by-products never return, so that an uphill cycle can run, that a dose of Si or B limits itself, and that just one layer of a compound film can react in a cycle, and mixes freely. It also assumes that H and a co-reactant's own species don't crowd the precursor's, though in DFT's layers they do. Many windows rest on that, so a note gives rev-vdW-DF2's value with shared crowding where it differs. Each cycle has its own list of steps, whose choice can change a carbon-bearing precursor's growth hundreds of times, and decide whether there is any. A full layer can jam, since a step's products need their whole size in it, which can give a false lack of growth. Growth can be very sensitive to those sizes: making one residue 7% smaller cut one cycle's a hundredfold, and giving fragments that differ only in H their own sizes, in place of one, moved some onsets by over 200 K, in several functionals alike. Growth counts as the film's where it's near its composition, the precursor doesn't go on depositing with its residues, and no one foreign solid stays favoured, with over one atom a nm² of its foreign elements on the face, through all the doses (in unlimited growth, the precursor's) of the last cycle, or of most of the last ones where they swing. One usually is after some dose, so a real film may be impure. Growth doesn't count as self-limited where a longer dose of the precursor, or of a co-reactant with Al or Zn, was found to raise the deposit steeply, to several layers. All four functionals put every checked deposition from a halide, a carbonyl or RuO4 too far uphill, by about half of its enthalpy's mean size, so a lack of growth, or etching, may be false even where they agree. This model missed our pass mark against published processes (70% of each outcome right, and temperatures within 50 K, better than guessing their median and 75% in order). So did an earlier version, whose cases guided its changes. It ran at its own doses, on flat faces, and is fitted to no case, but wasn't built blind to any. Growth counted, self-limited or not, at any temperature that the paper tried, unless one foreign solid stayed favoured. The figures are rev-vdW-DF2's. Its new cases are too few for a pass. Of 6 processes that grew the metal, it grew it in 3, but all of those are just old cases with one more dose. In 6 that grew an oxide or a nitride, it grew no metal, but nothing else either. For 7 precursors, its temperatures of decomposition were a mean 219 K from the published ones (42% of the absolute temperature; +162 K with its sign), or 120 K (23%; +40 K) if their carbon can become graphite, against 85 K for guessing their median. Many of the published ones are only upper bounds, and one is disputed. On the old cases, which are no test of the changes, it grew the metal in 19 of the 24 that did (RPBE in 4, and rev-vdW-DF2 in 2 if every adsorbate crowds every other), and wrongly in 3 of the 11 that didn't. It was off by 78 K (16%; +58 K) in 18 lowest reported temperatures of growth, against 47 K for guessing, and by 267 K (50%; +255 K) in 8 of decomposition, or 126 K (24%; +37 K) with graphite, against 86 K. Temperatures outside 50 to 650 °C count as those ends, and without graphite 9 of the 15 precursors didn't decompose below 650 °C. Most of the processes that grew the metal burn the ligands of Ru, Rh or Ir, and none confirms the model's growth from a chloride, or of a silicide or an aluminide. The model also missed our pass mark on published processes for Co, Cu, Ni, Pt, W and four nitrides, with no silicide or aluminide among them. They were listed beforehand, but the model was then changed after runs on closely related cycles, and a few weren't calculated. In rev-vdW-DF2 it grew the metal in 13 of 15 that did (7 if every adsorbate crowds every other, and 4 in RPBE), though two of those were only a Cu precursor's own decomposition. The count stayed at 13 until more of nitrogen's steps were added, which made it 14, but that came after these results had been seen, so the gain is no test. It grew the metal in just 2 of 12 more that had been set aside as poorer tests. It grew a conducting nitride in 2 of 10 that did, and only from 450 °C. Of 28 that gave an oxide, another nitride or nothing, it wrongly grew the conductor in 11 (4 with that crowding), and nothing in 14. With O₂ or O₃ as the only co-reactant, all 12 processes of Co, Cu, Ni and W really gave oxides, but it gave the metal in 7. It was off by a mean 122 K (23% of the absolute temperature; +89 K with its sign) in 11 lowest reported temperatures of growth, most of all on the nitrides, against 79 K for guessing their median. In 11 temperatures of decomposition, many only bounds and none on Cu or Ni, it was off by 264 K (51%; +264 K), or 135 K (26%; +84 K) with graphite, against 66 K. Those figures count as 650 °C the 2 that didn't grow below that, and the 7 that didn't decompose (1 with graphite)."], "members": [{"member": "Ir(100)", "note": "Perhaps lower in rev-vdW-DF2, r²SCAN+rVV10, optB88-vdW and RPBE. Its outcome depends on steps whose tops weren't found. As the precursor lands, a ligand already lets go of much of its hold on the metal, so its binding includes that, and its first barriers aren't those of the whole molecule. Whether a search finds such a form is partly chance, and can make similar precursors' binding differ by over 2 eV. The precursor's carbon has no sink in the model's main runs, so any that stays shuts the face, and limits the growth by assumption. A lack of deposition by the precursor alone, or a window's upper end, is therefore no sign that it's stable. In the other limit, if its carbon can also become graphite with no barrier, which may be too easy, the precursor alone first goes on depositing at 325 °C in rev-vdW-DF2. Only bare C atoms and chains become graphite, so any other fragments can jam the face, and delay that by over 100 K.", "rev-vdW-DF2": 323.0, "r²SCAN+rVV10": 323.0, "optB88-vdW": 323.0, "RPBE": 323.0}, {"member": "Ir(111)", "note": "None up to 923 K in RPBE. Perhaps lower in rev-vdW-DF2, r²SCAN+rVV10 and optB88-vdW. The precursor's carbon has no sink in the model's main runs, so any that stays shuts the face, and limits the growth by assumption. A lack of deposition by the precursor alone, or a window's upper end, is therefore no sign that it's stable. In the other limit, if its carbon can also become graphite with no barrier, which may be too easy, the precursor alone first goes on depositing at 425 °C in rev-vdW-DF2. Only bare C atoms and chains become graphite, so any other fragments can jam the face, and delay that by over 100 K.", "rev-vdW-DF2": 323.0, "r²SCAN+rVV10": 323.0, "optB88-vdW": 323.0}, {"member": "Ir(211)", "note": "Perhaps lower in rev-vdW-DF2, r²SCAN+rVV10, optB88-vdW and RPBE. In the model all sites are alike, and each fragment and top has the best place that was found, so on this face every site can act as the step's edge, and the terraces have no paths of their own. As the precursor lands, a ligand already lets go of much of its hold on the metal, so its binding includes that, and its first barriers aren't those of the whole molecule. Whether a search finds such a form is partly chance, and can make similar precursors' binding differ by over 2 eV. The precursor's carbon has no sink in the model's main runs, so any that stays shuts the face, and limits the growth by assumption. A lack of deposition by the precursor alone, or a window's upper end, is therefore no sign that it's stable. In the other limit, if its carbon can also become graphite with no barrier, which may be too easy, the precursor alone first goes on depositing at 75 °C in rev-vdW-DF2. Only bare C atoms and chains become graphite, so any other fragments can jam the face, and delay that by over 100 K.", "rev-vdW-DF2": 323.0, "r²SCAN+rVV10": 323.0, "optB88-vdW": 323.0, "RPBE": 323.0}], "agreement": {"all methods but RPBE": {"on_each_member's_sign": {"agree": 3, "disagree": 0}, "on_each_pair's_order": {"agree": 0, "disagree": 0, "too_close_to_tell": 3}}, "all methods": {"on_each_member's_sign": {"agree": 3, "disagree": 0}, "on_each_pair's_order": {"agree": 0, "disagree": 0, "too_close_to_tell": 3}}, "r²SCAN+rVV10 against rev-vdW-DF2": {"on_each_member's_sign": {"agree": 3, "disagree": 0}, "on_each_pair's_order": {"agree": 0, "disagree": 0, "too_close_to_tell": 3}, "mean_difference": 0.0, "mean_absolute_difference_as_percent_of_the_mean_size": 0.0, "mean_absolute_difference_in_changes_between_members_as_percent_of_their_mean_size": null}, "optB88-vdW against rev-vdW-DF2": {"on_each_member's_sign": {"agree": 3, "disagree": 0}, "on_each_pair's_order": {"agree": 0, "disagree": 0, "too_close_to_tell": 3}, "mean_difference": 0.0, "mean_absolute_difference_as_percent_of_the_mean_size": 0.0, "mean_absolute_difference_in_changes_between_members_as_percent_of_their_mean_size": null}, "RPBE against rev-vdW-DF2": {"on_each_member's_sign": {"agree": 2, "disagree": 0}, "on_each_pair's_order": {"agree": 0, "disagree": 0, "too_close_to_tell": 1}, "mean_difference": 0.0, "mean_absolute_difference_as_percent_of_the_mean_size": 0.0, "mean_absolute_difference_in_changes_between_members_as_percent_of_their_mean_size": null}}}, {"quantity": "the lowest temperature at which the precursor by itself goes on depositing if its carbon can also become graphite with no barrier, in K", "methods_and_checks": ["Our own mean-field simulations of thermal ALD on one face of the film, every 25 °C from 50 to 650 °C, with rate constants from plane-wave DFT: rev-vdW-DF2's structures and vibrations, and each functional's single points. Doses are 10 Pa of the precursor for 2 s and 100 Pa of each co-reactant for 10 s. optB88-vdW is close kin to rev-vdW-DF2, and RPBE has no dispersion, which can give a molecule a false barrier to landing. The model has only the film's own surface and buries free carbon only where a quantity says so, so it can miss the decomposition that ends a real window. It assumes that by-products never return, so that an uphill cycle can run, that a dose of Si or B limits itself, and that just one layer of a compound film can react in a cycle, and mixes freely. It also assumes that H and a co-reactant's own species don't crowd the precursor's, though in DFT's layers they do. Many windows rest on that, so a note gives rev-vdW-DF2's value with shared crowding where it differs. Each cycle has its own list of steps, whose choice can change a carbon-bearing precursor's growth hundreds of times, and decide whether there is any. A full layer can jam, since a step's products need their whole size in it, which can give a false lack of growth. Growth can be very sensitive to those sizes: making one residue 7% smaller cut one cycle's a hundredfold, and giving fragments that differ only in H their own sizes, in place of one, moved some onsets by over 200 K, in several functionals alike. Growth counts as the film's where it's near its composition, the precursor doesn't go on depositing with its residues, and no one foreign solid stays favoured, with over one atom a nm² of its foreign elements on the face, through all the doses (in unlimited growth, the precursor's) of the last cycle, or of most of the last ones where they swing. One usually is after some dose, so a real film may be impure. Growth doesn't count as self-limited where a longer dose of the precursor, or of a co-reactant with Al or Zn, was found to raise the deposit steeply, to several layers. All four functionals put every checked deposition from a halide, a carbonyl or RuO4 too far uphill, by about half of its enthalpy's mean size, so a lack of growth, or etching, may be false even where they agree. This model missed our pass mark against published processes (70% of each outcome right, and temperatures within 50 K, better than guessing their median and 75% in order). So did an earlier version, whose cases guided its changes. It ran at its own doses, on flat faces, and is fitted to no case, but wasn't built blind to any. Growth counted, self-limited or not, at any temperature that the paper tried, unless one foreign solid stayed favoured. The figures are rev-vdW-DF2's. Its new cases are too few for a pass. Of 6 processes that grew the metal, it grew it in 3, but all of those are just old cases with one more dose. In 6 that grew an oxide or a nitride, it grew no metal, but nothing else either. For 7 precursors, its temperatures of decomposition were a mean 219 K from the published ones (42% of the absolute temperature; +162 K with its sign), or 120 K (23%; +40 K) if their carbon can become graphite, against 85 K for guessing their median. Many of the published ones are only upper bounds, and one is disputed. On the old cases, which are no test of the changes, it grew the metal in 19 of the 24 that did (RPBE in 4, and rev-vdW-DF2 in 2 if every adsorbate crowds every other), and wrongly in 3 of the 11 that didn't. It was off by 78 K (16%; +58 K) in 18 lowest reported temperatures of growth, against 47 K for guessing, and by 267 K (50%; +255 K) in 8 of decomposition, or 126 K (24%; +37 K) with graphite, against 86 K. Temperatures outside 50 to 650 °C count as those ends, and without graphite 9 of the 15 precursors didn't decompose below 650 °C. Most of the processes that grew the metal burn the ligands of Ru, Rh or Ir, and none confirms the model's growth from a chloride, or of a silicide or an aluminide. The model also missed our pass mark on published processes for Co, Cu, Ni, Pt, W and four nitrides, with no silicide or aluminide among them. They were listed beforehand, but the model was then changed after runs on closely related cycles, and a few weren't calculated. In rev-vdW-DF2 it grew the metal in 13 of 15 that did (7 if every adsorbate crowds every other, and 4 in RPBE), though two of those were only a Cu precursor's own decomposition. The count stayed at 13 until more of nitrogen's steps were added, which made it 14, but that came after these results had been seen, so the gain is no test. It grew the metal in just 2 of 12 more that had been set aside as poorer tests. It grew a conducting nitride in 2 of 10 that did, and only from 450 °C. Of 28 that gave an oxide, another nitride or nothing, it wrongly grew the conductor in 11 (4 with that crowding), and nothing in 14. With O₂ or O₃ as the only co-reactant, all 12 processes of Co, Cu, Ni and W really gave oxides, but it gave the metal in 7. It was off by a mean 122 K (23% of the absolute temperature; +89 K with its sign) in 11 lowest reported temperatures of growth, most of all on the nitrides, against 79 K for guessing their median. In 11 temperatures of decomposition, many only bounds and none on Cu or Ni, it was off by 264 K (51%; +264 K), or 135 K (26%; +84 K) with graphite, against 66 K. Those figures count as 650 °C the 2 that didn't grow below that, and the 7 that didn't decompose (1 with graphite)."], "members": [{"member": "Ir(100)", "note": "With shared crowding, 573 K. Its outcome depends on steps whose tops weren't found. As the precursor lands, a ligand already lets go of much of its hold on the metal, so its binding includes that, and its first barriers aren't those of the whole molecule. Whether a search finds such a form is partly chance, and can make similar precursors' binding differ by over 2 eV. The precursor's carbon has no sink in the model's main runs, so any that stays shuts the face, and limits the growth by assumption. A lack of deposition by the precursor alone, or a window's upper end, is therefore no sign that it's stable. In the other limit, if its carbon can also become graphite with no barrier, which may be too easy, the precursor alone first goes on depositing at 325 °C in rev-vdW-DF2. Only bare C atoms and chains become graphite, so any other fragments can jam the face, and delay that by over 100 K.", "optB88-vdW": 573.0, "RPBE": 548.0}, {"member": "Ir(111)", "note": "No temperature can be given in RPBE. The precursor's carbon has no sink in the model's main runs, so any that stays shuts the face, and limits the growth by assumption. A lack of deposition by the precursor alone, or a window's upper end, is therefore no sign that it's stable. In the other limit, if its carbon can also become graphite with no barrier, which may be too easy, the precursor alone first goes on depositing at 425 °C in rev-vdW-DF2. Only bare C atoms and chains become graphite, so any other fragments can jam the face, and delay that by over 100 K.", "rev-vdW-DF2": 698.0, "r²SCAN+rVV10": 748.0}, {"member": "Ir(211)", "note": "In the model all sites are alike, and each fragment and top has the best place that was found, so on this face every site can act as the step's edge, and the terraces have no paths of their own. As the precursor lands, a ligand already lets go of much of its hold on the metal, so its binding includes that, and its first barriers aren't those of the whole molecule. Whether a search finds such a form is partly chance, and can make similar precursors' binding differ by over 2 eV. The precursor's carbon has no sink in the model's main runs, so any that stays shuts the face, and limits the growth by assumption. A lack of deposition by the precursor alone, or a window's upper end, is therefore no sign that it's stable. In the other limit, if its carbon can also become graphite with no barrier, which may be too easy, the precursor alone first goes on depositing at 75 °C in rev-vdW-DF2. Only bare C atoms and chains become graphite, so any other fragments can jam the face, and delay that by over 100 K.", "rev-vdW-DF2": 348.0, "r²SCAN+rVV10": 373.0, "optB88-vdW": 348.0, "RPBE": 498.0}]}, {"quantity": "the width of the film's window of self-limited growth up to 400 °C, in K (25 for each temperature in it)", "methods_and_checks": ["Our own mean-field simulations of thermal ALD on one face of the film, every 25 °C from 50 to 650 °C, with rate constants from plane-wave DFT: rev-vdW-DF2's structures and vibrations, and each functional's single points. Doses are 10 Pa of the precursor for 2 s and 100 Pa of each co-reactant for 10 s. optB88-vdW is close kin to rev-vdW-DF2, and RPBE has no dispersion, which can give a molecule a false barrier to landing. The model has only the film's own surface and buries free carbon only where a quantity says so, so it can miss the decomposition that ends a real window. It assumes that by-products never return, so that an uphill cycle can run, that a dose of Si or B limits itself, and that just one layer of a compound film can react in a cycle, and mixes freely. It also assumes that H and a co-reactant's own species don't crowd the precursor's, though in DFT's layers they do. Many windows rest on that, so a note gives rev-vdW-DF2's value with shared crowding where it differs. Each cycle has its own list of steps, whose choice can change a carbon-bearing precursor's growth hundreds of times, and decide whether there is any. A full layer can jam, since a step's products need their whole size in it, which can give a false lack of growth. Growth can be very sensitive to those sizes: making one residue 7% smaller cut one cycle's a hundredfold, and giving fragments that differ only in H their own sizes, in place of one, moved some onsets by over 200 K, in several functionals alike. Growth counts as the film's where it's near its composition, the precursor doesn't go on depositing with its residues, and no one foreign solid stays favoured, with over one atom a nm² of its foreign elements on the face, through all the doses (in unlimited growth, the precursor's) of the last cycle, or of most of the last ones where they swing. One usually is after some dose, so a real film may be impure. Growth doesn't count as self-limited where a longer dose of the precursor, or of a co-reactant with Al or Zn, was found to raise the deposit steeply, to several layers. All four functionals put every checked deposition from a halide, a carbonyl or RuO4 too far uphill, by about half of its enthalpy's mean size, so a lack of growth, or etching, may be false even where they agree. This model missed our pass mark against published processes (70% of each outcome right, and temperatures within 50 K, better than guessing their median and 75% in order). So did an earlier version, whose cases guided its changes. It ran at its own doses, on flat faces, and is fitted to no case, but wasn't built blind to any. Growth counted, self-limited or not, at any temperature that the paper tried, unless one foreign solid stayed favoured. The figures are rev-vdW-DF2's. Its new cases are too few for a pass. Of 6 processes that grew the metal, it grew it in 3, but all of those are just old cases with one more dose. In 6 that grew an oxide or a nitride, it grew no metal, but nothing else either. For 7 precursors, its temperatures of decomposition were a mean 219 K from the published ones (42% of the absolute temperature; +162 K with its sign), or 120 K (23%; +40 K) if their carbon can become graphite, against 85 K for guessing their median. Many of the published ones are only upper bounds, and one is disputed. On the old cases, which are no test of the changes, it grew the metal in 19 of the 24 that did (RPBE in 4, and rev-vdW-DF2 in 2 if every adsorbate crowds every other), and wrongly in 3 of the 11 that didn't. It was off by 78 K (16%; +58 K) in 18 lowest reported temperatures of growth, against 47 K for guessing, and by 267 K (50%; +255 K) in 8 of decomposition, or 126 K (24%; +37 K) with graphite, against 86 K. Temperatures outside 50 to 650 °C count as those ends, and without graphite 9 of the 15 precursors didn't decompose below 650 °C. Most of the processes that grew the metal burn the ligands of Ru, Rh or Ir, and none confirms the model's growth from a chloride, or of a silicide or an aluminide. The model also missed our pass mark on published processes for Co, Cu, Ni, Pt, W and four nitrides, with no silicide or aluminide among them. They were listed beforehand, but the model was then changed after runs on closely related cycles, and a few weren't calculated. In rev-vdW-DF2 it grew the metal in 13 of 15 that did (7 if every adsorbate crowds every other, and 4 in RPBE), though two of those were only a Cu precursor's own decomposition. The count stayed at 13 until more of nitrogen's steps were added, which made it 14, but that came after these results had been seen, so the gain is no test. It grew the metal in just 2 of 12 more that had been set aside as poorer tests. It grew a conducting nitride in 2 of 10 that did, and only from 450 °C. Of 28 that gave an oxide, another nitride or nothing, it wrongly grew the conductor in 11 (4 with that crowding), and nothing in 14. With O₂ or O₃ as the only co-reactant, all 12 processes of Co, Cu, Ni and W really gave oxides, but it gave the metal in 7. It was off by a mean 122 K (23% of the absolute temperature; +89 K with its sign) in 11 lowest reported temperatures of growth, most of all on the nitrides, against 79 K for guessing their median. In 11 temperatures of decomposition, many only bounds and none on Cu or Ni, it was off by 264 K (51%; +264 K), or 135 K (26%; +84 K) with graphite, against 66 K. Those figures count as 650 °C the 2 that didn't grow below that, and the 7 that didn't decompose (1 with graphite)."], "members": [{"member": "Ir(100)", "note": "With shared crowding, 0 K. The precursor's own deposition leaves 125 K of rev-vdW-DF2's window if its carbon can also become graphite with no barrier. At 300 °C rev-vdW-DF2 favours solid C after Ir(MeCp)(chd), by 0.81 eV an atom; and IrO2 after O3, by 0.43 eV an atom. The model keeps such atoms on top, for another dose to remove, so a real film may be less pure, or that solid. Its outcome depends on steps whose tops weren't found. As the precursor lands, a ligand already lets go of much of its hold on the metal, so its binding includes that, and its first barriers aren't those of the whole molecule. Whether a search finds such a form is partly chance, and can make similar precursors' binding differ by over 2 eV. The precursor's carbon has no sink in the model's main runs, so any that stays shuts the face, and limits the growth by assumption. A lack of deposition by the precursor alone, or a window's upper end, is therefore no sign that it's stable. In the other limit, if its carbon can also become graphite with no barrier, which may be too easy, the precursor alone first goes on depositing at 325 °C in rev-vdW-DF2. Only bare C atoms and chains become graphite, so any other fragments can jam the face, and delay that by over 100 K. IrO2 or IrO3 leaves as fast as its vapour pressure in the model allows at 325 to 650 °C in rev-vdW-DF2; 500 to 650 °C in r²SCAN+rVV10; 350 to 650 °C in optB88-vdW. That rate is an upper bound, and the pressure can be several powers of ten off, so any etching, onset or end of growth there is unsure. At 175 °C in rev-vdW-DF2 the cycles don't settle, but swing, and their mean is given. Such swings need the model's uniform layer, and may not be real. Up to 400 °C the film is etched as IrO3 in only some functionals (400 °C in rev-vdW-DF2; 50 to 400 °C in RPBE), so that may be their error. At 50 °C that gas's vapour pressure is about 1e-21 Pa in rev-vdW-DF2, 1e-30 Pa in r²SCAN+rVV10, 1e-22 Pa in optB88-vdW and 1e2 Pa in RPBE.", "rev-vdW-DF2": 200.0, "r²SCAN+rVV10": 250.0, "optB88-vdW": 250.0, "RPBE": 0.0}, {"member": "Ir(111)", "note": "With shared crowding, 0 K. At 275 °C rev-vdW-DF2 favours solid C after Ir(MeCp)(chd), by 0.66 eV an atom; and IrO2 after O3, by 1.02 eV an atom. The model keeps such atoms on top, for another dose to remove, so a real film may be less pure, or that solid. The precursor's carbon has no sink in the model's main runs, so any that stays shuts the face, and limits the growth by assumption. A lack of deposition by the precursor alone, or a window's upper end, is therefore no sign that it's stable. In the other limit, if its carbon can also become graphite with no barrier, which may be too easy, the precursor alone first goes on depositing at 425 °C in rev-vdW-DF2. Only bare C atoms and chains become graphite, so any other fragments can jam the face, and delay that by over 100 K. IrO2 or IrO3 leaves as fast as its vapour pressure in the model allows at 325 to 350 and 425 to 650 °C in rev-vdW-DF2; 500 to 650 °C in r²SCAN+rVV10; 325 to 650 °C in optB88-vdW. That rate is an upper bound, and the pressure can be several powers of ten off, so any etching, onset or end of growth there is unsure. Up to 400 °C the film is etched as IrO3 in only some functionals (50 to 400 °C in RPBE), so that may be their error. At 50 °C that gas's vapour pressure is about 1e-21 Pa in rev-vdW-DF2, 1e-30 Pa in r²SCAN+rVV10, 1e-22 Pa in optB88-vdW and 1e2 Pa in RPBE. Near or below the simulated amounts of O*, DFT's layers rebuild the face or react, so their saturation is unsure, and a real face may go on reacting.", "rev-vdW-DF2": 225.0, "r²SCAN+rVV10": 175.0, "optB88-vdW": 200.0, "RPBE": 0.0}, {"member": "Ir(211)", "note": "With shared crowding, 0 K. At 350 °C rev-vdW-DF2 favours solid C after Ir(MeCp)(chd), by 0.75 eV an atom; and IrO2 after O3, by 0.96 eV an atom. The model keeps such atoms on top, for another dose to remove, so a real film may be less pure, or that solid. In the model all sites are alike, and each fragment and top has the best place that was found, so on this face every site can act as the step's edge, and the terraces have no paths of their own. As the precursor lands, a ligand already lets go of much of its hold on the metal, so its binding includes that, and its first barriers aren't those of the whole molecule. Whether a search finds such a form is partly chance, and can make similar precursors' binding differ by over 2 eV. The precursor's carbon has no sink in the model's main runs, so any that stays shuts the face, and limits the growth by assumption. A lack of deposition by the precursor alone, or a window's upper end, is therefore no sign that it's stable. In the other limit, if its carbon can also become graphite with no barrier, which may be too easy, the precursor alone first goes on depositing at 75 °C in rev-vdW-DF2. Only bare C atoms and chains become graphite, so any other fragments can jam the face, and delay that by over 100 K. IrO2 or IrO3 leaves as fast as its vapour pressure in the model allows at 325 and 400 to 650 °C in rev-vdW-DF2; 500 to 650 °C in r²SCAN+rVV10; 325 to 650 °C in optB88-vdW; 75 °C in RPBE. That rate is an upper bound, and the pressure can be several powers of ten off, so any etching, onset or end of growth there is unsure. Growth counts as self-limited at 325 °C in rev-vdW-DF2; 525 to 600 °C in r²SCAN+rVV10, though it's unlimited at a lower temperature. Only thresholds tell the two apart, so it may still rise in step with the dose. At 375 °C in r²SCAN+rVV10, where no growth is given, Ir starts to deposit within 200 more cycles, though perhaps not as the pure film. A functional was run so long at one temperature at most, so growth may start late at others too. At 275 °C in optB88-vdW the cycles don't settle, but swing, and their mean is given. Such swings need the model's uniform layer, and may not be real. Up to 400 °C the film is etched as IrO3 in only some functionals (50 to 400 °C in RPBE), so that may be their error. At 50 °C that gas's vapour pressure is about 1e-21 Pa in rev-vdW-DF2, 1e-30 Pa in r²SCAN+rVV10, 1e-22 Pa in optB88-vdW and 1e2 Pa in RPBE. In rev-vdW-DF2 at 50 to 75 and 150 to 475 °C the cycles leave over 1.5 units of adsorbed oxide on each nm². It's crowded by its footprint, a rough rule on which the growth can depend strongly. Near or below the simulated amounts of O*, DFT's layers rebuild the face or react, so their saturation is unsure, and a real face may go on reacting.", "optB88-vdW": 0.0, "RPBE": 0.0}]}]}